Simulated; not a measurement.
{"formula": "SrGe2O5", "space_group": "C2/c", "property": "elastic stiffness", "method": {"name": "r²SCAN, from the stresses under strains of about 1% with the atoms relaxed, at 0 K", "program": "dft", "known_error": "In our tests of r²SCAN on semiconductors and insulators without moments, the bulk modulus was typically 6% from the measured one (167 crystals), and the shear modulus 4%, mostly too high (57)."}, "notes": ["The constants are the independent ones, in Voigt's notation, with x along a and y in the plane of a and b.", "The remaining notes are on the crystal's structure and ground state.", "The gap in r²SCAN is typically 20 to 30% too narrow, by our tests."], "structure": {"cell": {"a": 6.701, "b": 8.995, "c": 6.923, "beta": 112.67}, "sites": [["Sr", "4e", 0, 0.3352, 0.25], ["Ge", "4a", 0, 0, 0], ["Ge", "4e", 0, 0.6918, 0.25], ["O", "4e", 0, 0.063, 0.25], ["O", "8f", 0.1008, 0.1963, 0.6], ["O", "8f", 0.1957, 0.4279, 0.9248]], "relaxed_in": "r²SCAN", "starting_structure": "a guess, made by putting other elements into another crystal's structure, and relaxing or resizing it with learned potentials"}, "values": {"bulk_modulus_GPa": null, "shear_modulus_GPa": null, "young_modulus_GPa": null, "poisson_ratio": null, "elastically_stable": false, "elastic_constants_GPa": {"C11": 212, "C12": 74.1, "C13": 78.5, "C22": 305, "C23": 101, "C33": 278, "C44": -13.0, "C55": 80.3, "C66": 54.8, "C15": 42.8, "C25": 3.5, "C35": -12.8, "C46": 16.1}, "density_g_per_cm3": 5.4}, "ground_state": {"method": "r²SCAN", "program": "dft", "energy_above_hull_meV_per_atom": 11, "magnetic_order": "none"}, "notes_on_the_results": {"notes": ["The crystal is mechanically unstable, and has no moduli: a strain in the proportions ε₄ = 1, ε₆ = −0.2 lowers its energy."]}, "run_times": {"this_property": ["r²SCAN relaxation in a fixed cell for the elastic constants, 9 runs (16 atoms, 100 k-points): from 9 s (4 steps) to 19 s (5 steps) on 16 vCPUs (AMD EPYC), summing to 2.2 min."]}}